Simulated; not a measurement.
{"material": "amorphous Ge₁₅Si₁₄Sb₉Se₃₇.₈S₂₄.₂", "family": "chalcogenide glasses", "design": {"Ge": 15, "As": 0, "Sb": 9, "Si": 14, "Ga": 0, "chalcogens": {"Se": 61, "S": 39}}, "nominal_atomic_percent": {"Ge": 15, "Si": 14, "Sb": 9, "Se": 37.82, "S": 24.18}, "method": "One small cell of this glass, which a learned potential quenched from the melt. r²SCAN-D3 in the DFT code relaxed the atoms without spin, in a cell whose volume the potential had set, and HSE06 was run on the result. A gap lies between a cell's highest filled and lowest empty levels at Γ. The gap without tail states leaves about four orbitals per hundred atoms out of each band. The formation energy is from the elements' crystals, with no correction. The quench is many orders of magnitude faster than any real melt's, and the glass has no hydrogen or pores, so a deposited film may be denser or lighter. This composition may crystallise or unmix when it is really melted. In tests r²SCAN-D3 lowered the potential's resting cells by 20 to 75 meV/atom, so the potential's structures are approximate.", "check_against_measurements": "None of these values has been checked against measurements.", "atoms_in_the_cell": {"Ge": 12, "S": 20, "Sb": 8, "Se": 30, "Si": 11}, "shows_crystalline_order": false, "formation_energy_ev_per_atom": -0.326, "r2scan_gap_ev": 1.317, "r2scan_gap_without_tail_states_ev": 1.987, "hse06_gap_ev": 1.76, "hse06_gap_without_tail_states_ev": 2.49, "relaxation": {"converged": true, "steps": 18, "energy_change_ev": -2.076, "largest_force_left_ev_per_angstrom": 0.043}, "structure_from_the_learned_potential": {"cubic_cell_side_angstrom": 13.447, "positions_angstrom": {"Ge": [[11.017, 9.19, 1.429], [7.696, 10.227, 0.393], [8.663, 12.073, 6.261], [7.877, 3.03, 11.65], [8.728, 8.096, 8.115], [7.42, 8.366, 3.346], [0.208, 7.914, 3.549], [1.642, 2.213, 8.957], [2.015, 2.059, 5.201], [5.072, 4.213, 13.198], [1.976, 4.705, 1.987], [11.629, 6.841, 12.818]], "S": [[1.586, 0.863, 3.346], [12.678, 12.203, 8.637], [1.613, 2.748, 0.644], [10.151, 7.195, 1.156], [3.915, 11.551, 3.318], [6.302, 8.769, 1.277], [6.77, 5.46, 6.651], [5.992, 11.836, 9.86], [9.451, 10.769, 1.661], [11.032, 2.609, 3.135], [7.941, 1.717, 3.958], [6.529, 8.928, 7.633], [6.849, 5.078, 12.243], [1.149, 5.928, 0.086], [12.495, 5.036, 9.675], [1.877, 8.429, 2.15], [9.945, 6.971, 11.133], [8.458, 5.149, 3.482], [1.958, 7.492, 10.761], [8.398, 9.863, 11.727]], "Sb": [[5.065, 10.604, 5.363], [0.199, 5.414, 5.832], [4.183, 1.275, 11.66], [1.129, 10.562, 1.189], [9.838, 0.443, 3.041], [0.934, 9.826, 10.17], [3.65, 8.02, 12.814], [11.94, 10.332, 7.182]], "Se": [[7.44, 10.994, 4.405], [12.699, 5.725, 3.4], [9.577, 7.691, 5.794], [4.425, 5.435, 1.633], [2.986, 9.971, 8.535], [9.428, 10.631, 8.096], [7.262, 0.402, 7.071], [5.387, 8.08, 10.874], [0.179, 1.649, 6.759], [12.033, 9.635, 3.528], [2.945, 10.541, 12.742], [12.533, 9.625, 13.076], [2.524, 13.339, 8.934], [11.226, 4.014, 12.669], [8.949, 13.352, 10.59], [5.478, 1.961, 0.331], [3.968, 0.838, 5.755], [3.86, 6.428, 7.826], [12.606, 8.461, 8.843], [10.662, 12.981, 5.359], [5.979, 2.121, 9.884], [1.107, 7.836, 5.724], [2.531, 4.344, 5.136], [9.015, 3.861, 9.555], [6.628, 12.299, 13.43], [1.35, 11.531, 5.74], [5.042, 8.009, 4.543], [3.431, 4.061, 11.303], [9.858, 3.916, 6.298], [13.201, 1.565, 10.5]], "Si": [[0.838, 12.95, 7.473], [7.072, 0.153, 9.318], [2.725, 12.872, 4.453], [10.568, 5.036, 10.647], [3.613, 8.01, 9.463], [7.487, 11.773, 11.386], [1.466, 4.122, 12.516], [9.324, 3.309, 4.158], [8.598, 5.67, 5.551], [5.656, 7.295, 6.672], [13.001, 3.667, 11.235]]}}, "structure_relaxed_by_dft": {"cubic_cell_side_angstrom": 13.447, "positions_angstrom": {"Ge": [[11.091, 9.199, 1.336], [7.69, 10.066, 0.211], [8.476, 11.846, 6.253], [7.956, 2.938, 11.731], [8.559, 8.115, 7.988], [7.358, 8.733, 3.175], [0.164, 7.992, 3.542], [1.503, 2.058, 9.287], [1.621, 2.114, 5.519], [5.358, 4.29, 13.447], [2.099, 4.691, 2.089], [11.889, 6.888, 12.457]], "S": [[0.986, 1.009, 3.652], [12.743, 11.815, 8.776], [1.769, 2.669, 0.789], [10.514, 7.159, 0.934], [3.384, 11.768, 3.166], [6.439, 8.428, 0.904], [6.777, 5.62, 6.308], [6.172, 11.917, 9.847], [9.239, 10.384, 1.837], [11.225, 2.561, 3.214], [8.032, 1.735, 3.726], [6.457, 9.129, 7.268], [7.019, 5.057, 12.291], [1.352, 5.921, 0.16], [12.603, 4.692, 9.688], [1.784, 8.481, 2.081], [10.026, 6.807, 10.934], [8.622, 5.172, 3.284], [2.151, 7.436, 10.704], [8.634, 9.94, 11.648]], "Sb": [[4.789, 10.644, 5.058], [13.162, 5.627, 5.879], [4.24, 1.484, 11.799], [1.049, 10.646, 1.177], [10.022, 0.364, 3.187], [0.971, 9.744, 10.091], [3.742, 8.111, 12.759], [11.864, 10.004, 7.246]], "Se": [[6.793, 11.149, 3.593], [12.526, 5.899, 3.367], [9.648, 7.803, 5.688], [4.599, 5.44, 1.809], [3.0, 9.948, 8.437], [9.551, 10.447, 8.331], [7.535, 0.646, 7.137], [5.493, 8.346, 10.839], [13.399, 1.504, 7.205], [12.113, 9.824, 3.411], [2.937, 10.603, 12.809], [12.421, 10.034, 13.016], [2.519, 13.222, 9.066], [11.299, 4.084, 12.74], [9.105, 13.435, 10.586], [5.552, 1.962, 0.485], [3.691, 0.987, 5.724], [4.026, 6.413, 7.853], [12.695, 8.199, 8.919], [10.663, 12.844, 5.486], [6.064, 2.174, 9.972], [1.033, 7.875, 5.72], [2.049, 4.378, 5.676], [9.107, 3.599, 9.585], [6.751, 12.209, 13.414], [1.188, 11.585, 5.816], [4.719, 8.07, 4.402], [3.602, 4.058, 11.5], [9.794, 3.964, 6.195], [13.277, 1.291, 10.96]], "Si": [[0.817, 12.827, 7.677], [7.231, 0.247, 9.273], [2.37, 13.048, 4.475], [10.622, 4.85, 10.603], [3.769, 8.062, 9.399], [7.692, 11.843, 11.36], [1.528, 4.05, 12.693], [9.418, 3.32, 4.028], [8.705, 5.779, 5.341], [5.59, 7.394, 6.464], [13.1, 3.489, 11.399]]}}, "run_times": ["a learned potential's quench at 0.5 K/ps in LAMMPS, 4 melts to a run, 4 runs (399 to 401 atoms): 5,338 to 6,087 s each on 4 vCPUs (AMD EPYC).", "a learned potential's quench of 6 small cells in LAMMPS (80 atoms): 190 s on 4 vCPUs (AMD EPYC).", "r²SCAN-D3 relaxation, 6 runs (78 to 83 atoms): 160 to 401 s each on 16 vCPUs (AMD EPYC, Intel Xeon).", "r²SCAN-D3 single point, 6 runs (78 to 83 atoms): 10 to 13 s each on 16 vCPUs (Intel Xeon).", "HSE06 single point, 6 runs (78 to 83 atoms): 28 to 39 s each on 16 vCPUs (Intel Xeon)."]}